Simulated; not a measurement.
{"material": "Pnma NiGe(001) on I-43d Bi₄Si₃O₁₂(100)", "family": "metals on semiconductors and insulators", "design": {"substrate": "Bi4Si3O12", "film": "NiGe", "fit": 1}, "method": "One abrupt interface between two stoichiometric slabs in vacuum, at 0 K, with the film strained to the substrate. Indices are on the axes of each space group's standard setting. Each crystal was relaxed beforehand in r²SCAN+rVV10 in VASP. The learned potential PET-MAD ranked its faces and endings, and with D3 chose the arrangement, and but for magnetic metals and some other magnets set the film's thinning and inner displacements and each slab's far face, which DFT holds as they are. r²SCAN+rVV10 in our DFT code (PAW, 480 eV, dipole correction) relaxed up to 6 Å on each side of the interface, and the same atoms of each slab alone, for up to three pairs of endings. The values are those of the pair with the highest work of separation less the cost of its two cuts, which is the potential's less what the bare slabs gain in DFT. Band edges are those of the unstrained bulk crystals in HSE06, plus any spin–orbit shift, lined up by the atoms' potentials in each slab's middle, and followed to the interface along any field there. The spin–orbit shifts of Bi₄Si₃O₁₂ are HSE06's own, on that build. They're how far the whole zone's edges move, against the mean potential, when the coupling is turned on.", "check_against_measurements": {"summary": "The barriers were compared with published measurements on 249 pairs, whatever face was measured and with a pair's two barriers related by its measured gap, and were 0.45 eV off for electrons and 0.53 for holes (root mean square), with the largest misses on wide gaps. Their differences between two substrates under one metal beat predicting none, though for electrons only narrowly without the gaps of over 5 eV, but those between two metals on one substrate didn't: they were 0.44 eV off against 0.38, though 70% of those measured at 0.2 eV or more had the right sign. The works were compared with those of 62 pairs, mostly from liquid drops on ceramics or glass and then raised by 28% (the median by which the solid metals' calculated surface energies exceed their liquids' measured surface tensions), and were 0.76 J/m² too high on average, most of all on nitrides, SiC and diamond, and their differences were worse than predicting none (1.04 against 0.54 J/m²). The dipole is unchecked. Where two metals' barriers were calculated to differ by 0.65 eV or more, the measured difference was typically a third of that, so a ranking of metals is the calculation's, and may not hold in real contacts. The 25 electron barriers that were calculated at 0.6 eV or less, with 1.5 eV or more for holes, were 0.5 eV too low on average. About a fifth of the library was added after this comparison: most of its magnets, ordered alloys and semimetals, every crystal of over 24 atoms, and those with Pr, Nd or a noble gas. Eleven electron barriers with those metals, seven of them Cr's, were then 0.77 eV off, or 0.43 without Cr on BN, which was 2.2 eV too low. Three more were stopped unfinished.", "properties": {"electron barrier": {"bar": "missed, with an error in a change of substrate of 0.63 eV, against a bar of 0.40 and 1.31 for predicting no change", "least_change_taken_as_resolved": "0.65 eV"}, "hole barrier": {"bar": "missed, with an error in a change of substrate of 0.80 eV, against a bar of 0.40 and 1.71 for predicting no change", "least_change_taken_as_resolved": "0.8 eV"}}, "failed": {"a barrier's change between two metals on one substrate": "an error of 0.44 eV, against a bar of 0.40 and 0.38 for predicting no change", "work of separation": "an error in a change of 1.04 J/m², against a bar of 0.45 and 0.54 for predicting no change"}}, "known_limit": "Against measurements of liquid metals on crystals with a gap, this method's works of separation did worse than predicting no change. They are those of ideal, clean faces, and can be many times the measured ones, above all on diamond, SiC and nitrides.", "warnings": ["Only those faces of Bi₄Si₃O₁₂ that have small cells were tried, so it may have one of lower energy.", "Nothing tests how far the two crystals would react in time, or whether this interface could be grown. Other faces, endings or oxygen contents can give very different values."], "caution": "Some of these results are doubtful; see the notes after them.", "substrate": {"formula": "Bi4Si3O12", "space_group": "I-43d", "lattice_lengths_A": [10.239, 10.239, 10.239], "face": "(100)", "cells_in_the_ending": 1, "outer_planes_before_relaxing": "O, O at 0.6 Å, Si at 1.2 Å, O₃ at 1.7 Å (the cut goes through a plane of Si₂, and leaves it partly filled, with Si)", "on_the_relaxed_bare_face": "each element's outermost atom lies at a depth of 0.0 Å for O, 1.1 Å for Si and 1.4 Å for Bi", "hse06_gap_eV": 4.69, "r2scan_rvv10_gap_without_spin_orbit_coupling_eV": 4.54, "spin_orbit_coupling_included": true, "bare_ionisation_energy_eV": 6.62, "bare_electron_affinity_eV": 1.93}, "film": {"formula": "NiGe", "space_group": "Pnma", "lattice_lengths_A": [5.315, 3.426, 5.777], "face": "(001)", "cells_in_the_ending": 1, "outer_planes_before_relaxing": "Ge, Ni at 0.6 Å, Ni at 1.3 Å, Ge at 1.9 Å", "on_the_relaxed_bare_face": "each element's outermost atom lies at a depth of 0.0 Å for Ge and 0.9 Å for Ni", "note": "The lattice lengths are the unstrained crystal's, and the bare levels the strained film's.", "bare_work_function_eV": 4.62}, "fit": "6 cells of NiGe(001) on 1 of Bi₄Si₃O₁₂(100), with [010] along [001], in 104.8 Å² and 248 atoms; the film is strained by −0.4% and −3.7% in the plane and +2.9% along its normal", "values": {"electron_barrier_eV": 1.85, "hole_barrier_eV": 2.85, "work_of_separation_J_per_m2": 1.16, "shortest_distance_across_A": 1.84, "interface_dipole_eV": 0.84}, "standard_errors": {}, "definitions": {"electron_barrier_eV": "The substrate's conduction edge less the Fermi level.", "hole_barrier_eV": "The Fermi level less the substrate's valence edge.", "work_of_separation_J_per_m2": "The energy to part the interface into two relaxed slabs, with the film still strained.", "shortest_distance_across_A": "The shortest distance between an atom of the substrate and one of the film.", "interface_dipole_eV": "How far joining raises the film's levels against the substrate's, from where a common vacuum level puts them."}, "search": ["the learned potential PET-MAD, with D3's dispersion, relaxed 32 placings, and has a work of separation of 1.17 J/m² for this one", "Bi₄Si₃O₁₂ ends, before relaxing and in one cell of its face, in O, O at 0.6 Å, Si at 1.2 Å, O₃ at 1.7 Å (the cut goes through a plane of Si₂, and leaves it partly filled, with Si)", "NiGe ends, before relaxing and in one cell of its face, in Ge, Ni at 0.6 Å, Ni at 1.3 Å, Ge at 1.9 Å"], "other_endings": [], "bonding": "shortest distance across 1.84 Å (Ge–O, the film's atom first); contacts within 1.17 times their covalent radii and 0.7 Å of both atoms' shortest: Ge–O 3.8 per nm² at 1.84–1.94 Å, Ni–O 1.9 per nm² at 1.86–1.99 Å, Ni–Bi 2.9 per nm² at 2.77–3.09 Å, Ge–Bi 1.9 per nm² at 2.78–2.90 Å", "structure": {"cell_A": [[10.239, 0.0, 0.0], [0.0, 10.239, 0.0], [0.0, 0.0, 48.0]], "symbols": "O O Si O O O Bi Bi O Si O O Bi Bi O O O O Si Si O O O O Bi Bi O O Si O O Bi Bi O O O O Si Si O O O O Bi Bi O O Si O O Bi Bi O O O O Si Si O O O O Bi Bi O O Si O O Bi Bi O O O O Si Si O O O O Bi Bi O O Si O O Bi Bi O O O O Si Si O O O O Bi Bi O O Si O O Bi Bi O O O O Si Si O O O O Bi Bi O O Si O O Bi Bi O O O O Si Si O O O O Bi Bi O O Si O Bi Bi O O O Si O O Ge Ni Ni Ge Ge Ni Ni Ge Ge Ni Ni Ge Ge Ni Ni Ge Ge Ni Ni Ge Ge Ni Ni Ge Ge Ni Ni Ge Ge Ni Ni Ge Ge Ni Ni Ge Ge Ni Ni Ge Ge Ni Ni Ge Ge Ni Ni Ge Ge Ni Ni Ge Ge Ni Ni Ge Ge Ni Ni Ge Ge Ni Ni Ge Ge Ni Ni Ge Ge Ni Ni Ge Ge Ni Ni Ge Ge Ni Ni Ge Ge Ni Ni Ge Ge Ni Ni Ge Ge Ni Ni Ge Ge Ni Ni Ge", "substrate_atoms": 152, "positions_from_the_learned_potential_A": [[3.49, 2.33, 7.42], [5.06, 0.03, 7.46], [4.61, 1.43, 8.12], [4.05, 5.01, 8.56], [1.18, 4.82, 8.68], [3.74, 0.78, 9.43], [1.82, 2.1, 8.93], [3.84, 8.92, 8.68], [5.82, 2.28, 8.87], [2.65, 5.07, 9.36], [5.63, 8.19, 9.32], [9.8, 1.55, 9.32], [9.57, 5.41, 10.05], [5.77, 4.24, 9.67], [7.5, 6.41, 10.0], [8.19, 3.72, 9.68], [2.71, 3.66, 10.32], [2.65, 6.43, 10.23], [9.01, 2.44, 10.35], [6.51, 7.58, 10.53], [1.73, 1.22, 11.11], [3.14, 9.02, 10.94], [7.3, 8.87, 11.22], [8.12, 1.49, 11.35], [9.4, 9.43, 11.42], [5.98, 0.85, 11.36], [10.0, 3.43, 11.33], [5.53, 6.95, 11.7], [2.54, 0.01, 11.82], [5.63, 3.02, 11.8], [9.67, 7.29, 11.86], [1.87, 3.36, 12.33], [3.34, 6.97, 12.16], [3.84, 4.78, 12.59], [1.18, 5.47, 12.46], [1.36, 9.54, 12.75], [3.79, 0.63, 12.69], [0.01, 6.4, 13.1], [5.08, 3.88, 13.09], [8.9, 9.62, 13.47], [6.46, 0.61, 13.47], [9.02, 5.5, 13.7], [6.34, 4.73, 13.7], [6.85, 6.85, 13.92], [8.51, 3.39, 13.92], [0.61, 7.29, 14.31], [4.51, 2.95, 14.31], [7.68, 0.0, 14.37], [0.39, 3.17, 14.43], [4.73, 7.06, 14.43], [4.29, 0.83, 14.82], [0.83, 9.41, 14.82], [2.17, 1.34, 15.03], [2.95, 8.9, 15.03], [7.06, 9.02, 15.26], [8.29, 1.22, 15.26], [3.84, 7.68, 15.65], [1.28, 2.56, 15.65], [7.06, 6.34, 16.03], [8.29, 3.9, 16.03], [2.17, 3.78, 16.26], [2.95, 6.46, 16.26], [4.29, 4.29, 16.48], [0.83, 5.95, 16.48], [4.73, 8.29, 16.87], [0.39, 1.95, 16.87], [7.68, 5.12, 16.93], [0.61, 8.06, 16.99], [4.51, 2.17, 16.99], [6.85, 8.51, 17.38], [8.51, 1.73, 17.38], [9.02, 9.85, 17.59], [6.34, 0.39, 17.59], [6.46, 4.51, 17.82], [8.9, 5.73, 17.82], [5.12, 1.28, 18.21], [10.24, 8.96, 18.21], [3.78, 4.51, 18.59], [1.34, 5.73, 18.59], [3.9, 0.39, 18.82], [1.22, 9.85, 18.82], [1.73, 1.73, 19.04], [3.39, 8.51, 19.04], [5.73, 2.17, 19.43], [9.62, 8.06, 19.43], [2.56, 5.12, 19.49], [5.5, 8.29, 19.55], [9.85, 1.95, 19.55], [9.41, 5.95, 19.94], [5.95, 4.29, 19.94], [7.29, 6.46, 20.15], [8.06, 3.78, 20.15], [1.95, 3.9, 20.38], [3.17, 6.34, 20.38], [8.96, 2.56, 20.77], [6.4, 7.68, 20.77], [1.95, 1.22, 21.15], [3.17, 9.02, 21.15], [7.29, 8.9, 21.38], [8.06, 1.34, 21.38], [9.41, 9.41, 21.6], [5.95, 0.83, 21.6], [9.85, 3.17, 21.99], [5.5, 7.06, 21.99], [2.56, 0.0, 22.05], [5.73, 2.95, 22.11], [9.62, 7.29, 22.11], [1.73, 3.39, 22.5], [3.39, 6.85, 22.5], [3.9, 4.73, 22.71], [1.22, 5.5, 22.71], [1.34, 9.6, 22.91], [3.74, 0.62, 22.99], [10.24, 6.39, 23.3], [5.12, 3.86, 23.34], [8.83, 9.53, 23.73], [6.38, 0.51, 23.75], [9.02, 5.54, 23.95], [6.37, 4.79, 23.86], [6.79, 6.91, 24.21], [8.46, 3.46, 24.02], [0.68, 7.24, 24.53], [4.57, 2.95, 24.55], [7.64, 10.19, 24.62], [0.31, 3.35, 24.72], [4.72, 7.11, 24.73], [4.22, 0.93, 25.04], [0.88, 9.5, 25.02], [2.05, 1.44, 25.27], [2.98, 8.97, 25.29], [7.06, 9.11, 25.68], [8.32, 1.22, 25.4], [3.83, 7.72, 25.96], [1.16, 2.65, 25.94], [7.27, 6.43, 26.32], [7.9, 3.79, 26.23], [2.06, 3.8, 26.63], [2.84, 6.57, 26.52], [3.77, 3.59, 28.18], [0.88, 6.01, 26.46], [4.72, 8.24, 27.21], [0.16, 2.09, 27.09], [7.54, 5.09, 27.17], [0.32, 8.12, 26.95], [6.69, 8.53, 27.81], [8.39, 1.91, 27.39], [9.26, 9.99, 28.28], [6.25, 4.74, 28.12], [8.88, 5.24, 28.12], [0.45, 9.13, 28.18], [1.75, 10.12, 28.04], [0.62, 8.37, 29.56], [3.98, 3.48, 40.58], [2.28, 2.03, 39.95], [2.28, 4.54, 39.42], [3.99, 6.05, 38.8], [2.28, 2.96, 37.74], [3.99, 4.48, 37.06], [3.99, 7.02, 36.48], [2.28, 5.5, 35.77], [4.0, 3.5, 34.81], [2.31, 1.98, 34.06], [2.29, 4.51, 33.52], [4.01, 5.98, 32.73], [2.35, 3.04, 31.7], [4.14, 4.45, 30.94], [3.99, 6.92, 30.54], [2.28, 5.41, 29.75], [3.98, 8.6, 40.58], [2.28, 7.15, 39.95], [2.28, 9.66, 39.42], [3.99, 0.93, 38.8], [2.28, 8.08, 37.74], [3.99, 9.6, 37.06], [3.99, 1.91, 36.48], [2.28, 0.38, 35.77], [3.98, 8.63, 34.81], [2.33, 7.07, 34.06], [2.31, 9.64, 33.48], [3.97, 0.95, 32.7], [2.38, 8.0, 31.8], [3.86, 9.64, 31.0], [4.02, 1.91, 30.35], [2.26, 0.6, 29.65], [0.57, 3.48, 40.58], [9.1, 2.03, 39.95], [9.11, 4.54, 39.42], [0.57, 6.05, 38.8], [9.11, 2.96, 37.74], [0.57, 4.48, 37.06], [0.57, 7.02, 36.48], [9.11, 5.5, 35.77], [0.58, 3.49, 34.79], [9.12, 1.97, 34.07], [9.08, 4.53, 33.52], [0.58, 6.02, 32.83], [9.05, 3.0, 31.75], [0.55, 4.45, 31.12], [0.57, 6.85, 30.63], [9.0, 5.47, 29.94], [0.57, 8.6, 40.58], [9.1, 7.15, 39.95], [9.11, 9.66, 39.42], [0.57, 0.93, 38.8], [9.11, 8.08, 37.74], [0.57, 9.6, 37.06], [0.57, 1.91, 36.48], [9.11, 0.38, 35.77], [0.62, 8.6, 34.79], [9.13, 7.1, 34.11], [9.13, 9.64, 33.55], [0.61, 0.92, 32.82], [9.11, 8.08, 31.83], [0.74, 9.62, 31.13], [0.57, 1.92, 30.65], [9.12, 0.39, 30.12], [7.4, 3.48, 40.58], [5.69, 2.03, 39.95], [5.69, 4.54, 39.42], [7.4, 6.05, 38.8], [5.69, 2.96, 37.74], [7.4, 4.48, 37.06], [7.4, 7.02, 36.48], [5.69, 5.5, 35.77], [7.39, 3.47, 34.79], [5.65, 1.96, 34.06], [5.71, 4.51, 33.5], [7.38, 6.1, 32.86], [5.68, 2.9, 31.77], [7.31, 4.48, 31.25], [7.38, 7.05, 30.63], [5.86, 5.58, 29.75], [7.4, 8.6, 40.58], [5.69, 7.15, 39.95], [5.69, 9.66, 39.42], [7.4, 0.93, 38.8], [5.69, 8.08, 37.74], [7.4, 9.6, 37.06], [7.4, 1.91, 36.48], [5.69, 0.38, 35.77], [7.37, 8.6, 34.78], [5.63, 7.1, 34.07], [5.65, 9.65, 33.5], [7.39, 0.9, 32.86], [5.59, 8.16, 31.71], [7.38, 9.57, 31.2], [7.35, 1.82, 30.63], [5.71, 0.32, 29.69]], "relaxed_positions_A": [[3.49, 2.33, 7.42], [5.06, 0.03, 7.46], [4.61, 1.43, 8.12], [4.05, 5.01, 8.56], [1.18, 4.82, 8.68], [3.74, 0.78, 9.43], [1.82, 2.1, 8.93], [3.84, 8.92, 8.68], [5.82, 2.28, 8.87], [2.65, 5.07, 9.36], [5.63, 8.19, 9.32], [9.8, 1.55, 9.32], [9.57, 5.41, 10.05], [5.77, 4.24, 9.67], [7.5, 6.41, 10.0], [8.19, 3.72, 9.68], [2.71, 3.66, 10.32], [2.65, 6.43, 10.23], [9.01, 2.44, 10.35], [6.51, 7.58, 10.53], [1.73, 1.22, 11.11], [3.14, 9.02, 10.94], [7.3, 8.87, 11.22], [8.12, 1.49, 11.35], [9.4, 9.43, 11.42], [5.98, 0.85, 11.36], [10.0, 3.43, 11.33], [5.53, 6.95, 11.7], [2.54, 0.01, 11.82], [5.63, 3.02, 11.8], [9.67, 7.29, 11.86], [1.87, 3.36, 12.33], [3.34, 6.97, 12.16], [3.84, 4.78, 12.59], [1.18, 5.47, 12.46], [1.36, 9.54, 12.75], [3.79, 0.63, 12.69], [0.01, 6.4, 13.1], [5.08, 3.88, 13.09], [8.9, 9.62, 13.47], [6.46, 0.61, 13.47], [9.02, 5.5, 13.7], [6.34, 4.73, 13.7], [6.85, 6.85, 13.92], [8.51, 3.39, 13.92], [0.61, 7.29, 14.31], [4.51, 2.95, 14.31], [7.68, 0.0, 14.37], [0.39, 3.17, 14.43], [4.73, 7.06, 14.43], [4.29, 0.83, 14.82], [0.83, 9.41, 14.82], [2.17, 1.34, 15.03], [2.95, 8.9, 15.03], [7.06, 9.02, 15.26], [8.29, 1.22, 15.26], [3.84, 7.68, 15.65], [1.28, 2.56, 15.65], [7.06, 6.34, 16.03], [8.29, 3.9, 16.03], [2.17, 3.78, 16.26], [2.95, 6.46, 16.26], [4.29, 4.29, 16.48], [0.83, 5.95, 16.48], [4.73, 8.29, 16.87], [0.39, 1.95, 16.87], [7.68, 5.12, 16.93], [0.61, 8.06, 16.99], [4.51, 2.17, 16.99], [6.85, 8.51, 17.38], [8.51, 1.73, 17.38], [9.02, 9.85, 17.59], [6.34, 0.39, 17.59], [6.46, 4.51, 17.82], [8.9, 5.73, 17.82], [5.12, 1.28, 18.21], [10.24, 8.96, 18.21], [3.78, 4.51, 18.59], [1.34, 5.73, 18.59], [3.9, 0.39, 18.82], [1.22, 9.85, 18.82], [1.73, 1.73, 19.04], [3.39, 8.51, 19.04], [5.73, 2.17, 19.43], [9.62, 8.06, 19.43], [2.56, 5.12, 19.49], [5.5, 8.29, 19.55], [9.85, 1.95, 19.55], [9.41, 5.95, 19.94], [5.95, 4.29, 19.94], [7.29, 6.46, 20.15], [8.06, 3.78, 20.15], [1.95, 3.9, 20.38], [3.17, 6.34, 20.38], [8.96, 2.56, 20.77], [6.4, 7.68, 20.77], [1.95, 1.22, 21.15], [3.17, 9.02, 21.15], [7.29, 8.9, 21.38], [8.06, 1.34, 21.38], [9.41, 9.41, 21.6], [5.95, 0.83, 21.6], [9.85, 3.17, 21.99], [5.5, 7.06, 21.99], [2.56, 0.0, 22.05], [5.73, 2.95, 22.11], [9.62, 7.29, 22.11], [1.73, 3.39, 22.5], [3.39, 6.85, 22.5], [3.9, 4.73, 22.71], [1.22, 5.5, 22.71], [1.34, 9.6, 22.91], [3.74, 0.62, 22.99], [10.23, 6.38, 23.31], [5.12, 3.86, 23.35], [8.84, 9.55, 23.69], [6.38, 0.54, 23.72], [9.02, 5.51, 23.95], [6.37, 4.77, 23.87], [6.81, 6.93, 24.27], [8.43, 3.45, 24.03], [0.65, 7.24, 24.54], [4.54, 2.94, 24.54], [7.62, 10.16, 24.59], [0.3, 3.3, 24.69], [4.72, 7.11, 24.71], [4.21, 0.92, 25.04], [0.89, 9.47, 25.03], [2.05, 1.42, 25.26], [2.98, 8.95, 25.28], [7.03, 9.05, 25.59], [8.3, 1.18, 25.41], [3.84, 7.71, 25.96], [1.13, 2.62, 25.91], [7.29, 6.39, 26.31], [7.87, 3.75, 26.23], [2.03, 3.78, 26.59], [2.85, 6.53, 26.47], [3.72, 3.62, 28.14], [0.88, 6.0, 26.48], [4.72, 8.22, 27.2], [0.13, 2.05, 27.06], [7.53, 5.06, 27.17], [0.36, 8.1, 26.99], [6.67, 8.55, 27.94], [8.36, 1.88, 27.4], [9.28, 9.99, 28.32], [6.23, 4.74, 28.12], [8.88, 5.17, 28.11], [0.48, 9.15, 28.2], [1.76, 10.15, 28.02], [0.68, 8.42, 29.6], [4.01, 3.51, 40.58], [2.3, 2.06, 39.95], [2.31, 4.57, 39.42], [4.01, 6.08, 38.8], [2.31, 2.99, 37.74], [4.01, 4.51, 37.06], [4.01, 7.05, 36.48], [2.3, 5.53, 35.77], [4.02, 3.55, 34.81], [2.34, 2.01, 34.09], [2.33, 4.55, 33.51], [4.05, 6.07, 32.78], [2.37, 3.07, 31.71], [4.18, 4.5, 31.03], [4.0, 6.95, 30.54], [2.3, 5.37, 29.76], [4.01, 8.63, 40.58], [2.3, 7.18, 39.95], [2.31, 9.69, 39.42], [4.01, 0.96, 38.8], [2.31, 8.11, 37.74], [4.01, 9.63, 37.06], [4.01, 1.93, 36.48], [2.3, 0.41, 35.77], [4.0, 8.68, 34.8], [2.34, 7.11, 34.11], [2.3, 9.67, 33.46], [3.99, 0.99, 32.72], [2.35, 7.98, 31.83], [3.81, 9.67, 31.04], [4.03, 1.97, 30.35], [2.32, 0.63, 29.62], [0.6, 3.51, 40.58], [9.13, 2.06, 39.95], [9.13, 4.57, 39.42], [0.6, 6.08, 38.8], [9.13, 2.99, 37.74], [0.6, 4.51, 37.06], [0.6, 7.05, 36.48], [9.13, 5.53, 35.77], [0.6, 3.53, 34.78], [9.14, 1.99, 34.08], [9.09, 4.56, 33.51], [0.6, 6.07, 32.84], [9.06, 3.04, 31.74], [0.56, 4.48, 31.15], [0.6, 6.85, 30.59], [9.04, 5.48, 29.91], [0.6, 8.63, 40.58], [9.13, 7.18, 39.95], [9.13, 9.69, 39.42], [0.6, 0.96, 38.8], [9.13, 8.11, 37.74], [0.6, 9.63, 37.06], [0.6, 1.93, 36.48], [9.13, 0.41, 35.77], [0.62, 8.65, 34.79], [9.14, 7.13, 34.12], [9.16, 9.67, 33.5], [0.64, 1.01, 32.82], [9.16, 8.06, 31.82], [0.82, 9.7, 31.12], [0.6, 1.99, 30.62], [9.15, 0.42, 30.14], [7.42, 3.51, 40.58], [5.72, 2.06, 39.95], [5.72, 4.57, 39.42], [7.42, 6.08, 38.8], [5.72, 2.99, 37.74], [7.42, 4.51, 37.06], [7.43, 7.05, 36.48], [5.72, 5.53, 35.77], [7.41, 3.52, 34.8], [5.67, 1.99, 34.08], [5.73, 4.55, 33.48], [7.38, 6.17, 32.84], [5.7, 2.92, 31.77], [7.32, 4.55, 31.24], [7.38, 7.09, 30.57], [5.85, 5.59, 29.75], [7.42, 8.63, 40.58], [5.72, 7.18, 39.95], [5.72, 9.69, 39.42], [7.42, 0.96, 38.8], [5.72, 8.11, 37.74], [7.42, 9.63, 37.06], [7.43, 1.93, 36.48], [5.72, 0.41, 35.77], [7.41, 8.65, 34.78], [5.68, 7.13, 34.13], [5.69, 9.67, 33.48], [7.41, 0.97, 32.86], [5.61, 8.2, 31.68], [7.45, 9.6, 31.24], [7.38, 1.86, 30.63], [5.68, 0.32, 29.79]], "largest_force_eV_per_A": 0.069}, "notes_on_the_results": {"warnings": ["Bi₄Si₃O₁₂'s bare levels, and so the dipole, are those of its partly filled plane, and may be far from a real surface's. So may the line-up, where the crystals hardly bond.", "The joined cell has rearranged, moving an atom of Bi in Bi₄Si₃O₁₂ by 1.7 Å, and another search could end elsewhere.", "Alone, the slab of Bi₄Si₃O₁₂ has rearranged, moving an atom of O by 1.8 Å. Its bare levels are that slab's, and the work is measured against it.", "The comparison with measurements had no search of the whole zone, and took every spin–orbit shift from r²SCAN, so it doesn't test how the edges of Bi₄Si₃O₁₂ are found here."]}, "run_times": ["structure search with the learned potential PET-MAD and D3 (248 atoms): 1,080 s on 16 vCPUs (AMD EPYC).", "r²SCAN+rVV10 potentials and edges of a bulk crystal in our DFT code (38 atoms): 25 s on 16 vCPUs (AMD EPYC).", "HSE06 band edges of a bulk crystal in our DFT code (38 atoms): 42 s on 60 vCPUs (AMD EPYC).", "r²SCAN+rVV10 relaxation of a slab in our DFT code, 3 runs (96 to 248 atoms): 177 to 1,196 s each on 16 vCPUs (AMD EPYC, Intel Xeon).", "r²SCAN+rVV10 single point of a slab in our DFT code (248 atoms): 1,182 s on 60 vCPUs (Intel Xeon).", "r²SCAN+rVV10 single point of a slab in our DFT code, 2 runs (96 to 152 atoms): 209 to 279 s each on 16 vCPUs (AMD EPYC, Intel Xeon).", "HSE06 band edges of Bi₄Si₃O₁₂, at listed points and over the zone, in our DFT code (38 atoms): 83 s on 16 vCPUs (Intel Xeon).", "HSE06 band edges of Bi₄Si₃O₁₂ over the zone, without and with spin–orbit coupling, each started from r²SCAN, in our DFT code (38 atoms): 3,776 s on 16 vCPUs (Intel Xeon)."]}